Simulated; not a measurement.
{"material": "A monolayer of PbS, of SnS's type, with 180° walls", "method": "Plane-wave PAW DFT in VASP, with static nuclei and no spin or spin–orbit coupling, for a free-standing layer. The layer's type of structure is assumed, and it may never have been made in that form. The FFT grids are set by hand, so that compared runs share them, and VASP warns wherever one is under its accurate size.", "definitions": "The layer has two puckered planes, in a rectangular cell of 4 atoms. Its polar shift is the metals' along x (armchair), against the chalcogens that they face across the layer.", "known_errors": ["These walls weren't checked against measurements. Their energy follows the depth of the polar well, which differs widely between the methods."], "notes_on_the_results": {"doubts": ["No result for r²SCAN+rVV10: The layer has no polar well, and so no wall.", "No result for PBEsol: The layer has no polar well, and so no wall.", "No result for LDA: The layer has no polar well, and so no wall."]}, "run_times": ["r²SCAN+rVV10 relaxation in VASP, 3 runs (4 atoms): 106 to 885 s each on 8 vCPUs (AMD EPYC).", "PBEsol relaxation in VASP, 2 runs (4 atoms): 50 to 245 s each on 8 vCPUs (AMD EPYC).", "LDA relaxation in VASP, 2 runs (4 atoms): 39 to 353 s each on 8 vCPUs (AMD EPYC, Intel Xeon)."]}